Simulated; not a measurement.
{"formula": "ZrNi6In", "space_group": "P4/mmm", "property": "orbital make-up of the electronic states", "method": {"name": "r²SCAN, with Löwdin's projections of the states", "program": "our DFT code", "known_error": "In our tests on 61 crystals, our DFT code and VASP agreed within 0.05 eV on a centre and 1 point on a share nine times in ten, but another choice of orbitals often changes a share by 10 to 60% of itself, and typically moves a centre by 0.1 eV, or by 0.3 for an early metal's d and 0.7 for a metal's p."}, "notes": ["Our DFT code projects the states on free atoms' orbitals, made orthogonal by Löwdin's method, and our own script averages over energy, so counts and shares are approximate.", "A shell's centre is the mean energy of the middle 80% of its filled states, over all its element's atoms, and its marks are the means around their 10% and 90% points. Its count includes its share of the bonds, so a formally empty shell has one too.", "Energies are from the Fermi level, and states are counted down to −12 eV, or −17 for Zr 4d, In 5s and In 5p. A shell may have gaps between its marks, so its centre is a mean and needn't be a level. Weight in a distant band can pull a mark far out, and the centre too.", "Densities of states are of both spins, and are converged to about 5%, except beside narrow peaks and in dips. Those at the Fermi level are averaged over about 0.1 eV, so beside a steep edge they take in its tail.", "The rest of the states lies in shells that aren't named, such as most elements' outer s, or in no orbital, as between the atoms. Most metals' empty p shells aren't projected on, so their neighbours' counts and shares take in part of that weight.", "These states are calculated without spin–orbit coupling, which would split In 5p."], "caution": "The crystal's structure or ground state is in some doubt; see the notes after the results.", "structure": {"cell": {"a": 3.718, "c": 7.347}, "sites": [["Zr", "1a", 0, 0, 0], ["Ni", "1c", 0.5, 0.5, 0], ["Ni", "1d", 0.5, 0.5, 0.5], ["Ni", "4i", 0, 0.5, 0.2505], ["In", "1b", 0, 0, 0.5]], "relaxed_in": "r²SCAN", "starting_structure": "a guess, made by putting other elements into a known structure and scaling its cell"}, "values": {"filled_shells": {"Zr 4d": {"electrons_per_atom": 3.3, "centre_eV": -2.96, "lower_mark_eV": -4.6, "upper_mark_eV": -1.1}, "Ni 3d": {"electrons_per_atom": 8.9, "centre_eV": -1.74, "lower_mark_eV": -3.3, "upper_mark_eV": -0.6}, "In 5s": {"electrons_per_atom": 1.3, "centre_eV": -6.66, "lower_mark_eV": -9.1, "upper_mark_eV": -2.0}, "In 5p": {"electrons_per_atom": 2.5, "centre_eV": -4.02, "lower_mark_eV": -6.8, "upper_mark_eV": -1.5}}, "states_at_the_fermi_level_per_eV_per_atom": 0.58, "mean_states_per_eV_per_atom_in_ranges_from_the_fermi_level": {"−1.5 to 0 eV": 2.17, "−0.3 to 0 eV": 0.94, "0 to 0.3 eV": 0.34, "0 to 1.5 eV": 0.47}, "shares_at_the_fermi_level_percent": {"Ni 3d": 88, "Zr 4d": 3, "In 5p": 2, "the rest": 7}, "states_at_the_fermi_level_per_eV_per_atom_of_its_element": {"Zr 4d": 0.13, "Ni 3d": 0.69, "In 5s": 0.023, "In 5p": 0.086}}, "ground_state": {"method": "r²SCAN", "program": "our DFT code", "energy_above_hull_meV_per_atom": 45, "magnetic_order": "ferromagnetic", "kind_of_order_is_decided_in_this_method": false}, "notes_on_the_results": {"notes": ["Within 1.5 eV of the Fermi level the density of states, per eV and atom and averaged over about 0.1 eV, is highest (3.27) at −1.35 eV. It stays above half of that from −2.88 to −0.53 eV, which reaches beyond those 1.5 eV. Within 1.5 eV of the Fermi level it is lowest (0.19) at +0.50 eV.", "The remaining notes are on the crystal's structure and ground state.", "The magnetic order is undecided, since the lowest states are too close to rank with confidence. DFT often gives a metal weak moments that the real one lacks, so this one's may not be real."]}, "run_times": {"this_property": ["Our DFT code, r²SCAN single point with density of states, 2 runs (8 atoms, 2,916-point k-mesh for the density of states, spin-polarised): 55 s (1,568 k-points) and 61 s (500 k-points) on 16 vCPUs."]}}